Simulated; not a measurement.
{"series": "Thermal ALD from Mo(CO)6 and Si2Cl6 and then H2", "what_changes": "the film or its face", "about": "These values are gathered from the members' own records, and the series may have further members that aren't given here. A pair of members is compared in the methods that have both. The methods disagree on it if two put it in opposite orders, each by more than any stated margin, and it's otherwise too close to tell if one is within that margin. Signs are counted likewise. A percentage is null where the mean size is within the margin. Agreement between methods doesn't show that they're right.", "quantities": [{"quantity": "the lowest temperature at which the precursor by itself goes on depositing its metal, or a carbide, nitride, oxide or phosphide of it, in K", "methods_and_checks": ["Our own mean-field simulations of thermal ALD on one face of the film, every 25 °C from 50 to 650 °C, with rate constants from plane-wave DFT: rev-vdW-DF2's structures and vibrations, and each functional's single points. Doses are 10 Pa of the precursor for 2 s and 100 Pa of each co-reactant for 10 s. optB88-vdW is close kin to rev-vdW-DF2, and RPBE has no dispersion, which can give a molecule a false barrier to landing. The model has only the film's own surface and buries free carbon only where a quantity says so, so it can miss the decomposition that ends a real window. It assumes that by-products never return, so that an uphill cycle can run, that a dose of Si or B limits itself, and that just one layer of a compound film can react in a cycle, and mixes freely. It also assumes that H and a co-reactant's own species don't crowd the precursor's, though in DFT's layers they do. Many windows rest on that, so a note gives rev-vdW-DF2's value with shared crowding where it differs. Each cycle has its own list of steps, whose choice can change a carbon-bearing precursor's growth hundreds of times, and decide whether there is any. A full layer can jam, since a step's products need their whole size in it, which can give a false lack of growth. Growth can be very sensitive to those sizes: making one residue 7% smaller cut one cycle's a hundredfold, and giving fragments that differ only in H their own sizes, in place of one, moved some onsets by over 200 K, in several functionals alike. Growth counts as the film's where it's near its composition, the precursor doesn't go on depositing with its residues, and no one foreign solid stays favoured, with over one atom a nm² of its foreign elements on the face, through all the doses (in unlimited growth, the precursor's) of the last cycle, or of most of the last ones where they swing. One usually is after some dose, so a real film may be impure. Growth doesn't count as self-limited where a longer dose of the precursor, or of a co-reactant with Al or Zn, was found to raise the deposit steeply, to several layers. All four functionals put every checked deposition from a halide, a carbonyl or RuO4 too far uphill, by about half of its enthalpy's mean size, so a lack of growth, or etching, may be false even where they agree. This model missed our pass mark against published processes (70% of each outcome right, and temperatures within 50 K, better than guessing their median and 75% in order). So did an earlier version, whose cases guided its changes. It ran at its own doses, on flat faces, and is fitted to no case, but wasn't built blind to any. Growth counted, self-limited or not, at any temperature that the paper tried, unless one foreign solid stayed favoured. The figures are rev-vdW-DF2's. Its new cases are too few for a pass. Of 6 processes that grew the metal, it grew it in 3, but all of those are just old cases with one more dose. In 6 that grew an oxide or a nitride, it grew no metal, but nothing else either. For 7 precursors, its temperatures of decomposition were a mean 219 K from the published ones (42% of the absolute temperature; +162 K with its sign), or 120 K (23%; +40 K) if their carbon can become graphite, against 85 K for guessing their median. Many of the published ones are only upper bounds, and one is disputed. On the old cases, which are no test of the changes, it grew the metal in 19 of the 24 that did (RPBE in 4, and rev-vdW-DF2 in 2 if every adsorbate crowds every other), and wrongly in 3 of the 11 that didn't. It was off by 78 K (16%; +58 K) in 18 lowest reported temperatures of growth, against 47 K for guessing, and by 267 K (50%; +255 K) in 8 of decomposition, or 126 K (24%; +37 K) with graphite, against 86 K. Temperatures outside 50 to 650 °C count as those ends, and without graphite 9 of the 15 precursors didn't decompose below 650 °C. Most of the processes that grew the metal burn the ligands of Ru, Rh or Ir, and none confirms the model's growth from a chloride, or of a silicide or an aluminide. The model also missed our pass mark on published processes for Co, Cu, Ni, Pt, W and four nitrides, with no silicide or aluminide among them. They were listed beforehand, but the model was then changed after runs on closely related cycles, and a few weren't calculated. In rev-vdW-DF2 it grew the metal in 13 of 15 that did (7 if every adsorbate crowds every other, and 4 in RPBE), though two of those were only a Cu precursor's own decomposition. The count stayed at 13 until more of nitrogen's steps were added, which made it 14, but that came after these results had been seen, so the gain is no test. It grew the metal in just 2 of 12 more that had been set aside as poorer tests. It grew a conducting nitride in 2 of 10 that did, and only from 450 °C. Of 28 that gave an oxide, another nitride or nothing, it wrongly grew the conductor in 11 (4 with that crowding), and nothing in 14. With O₂ or O₃ as the only co-reactant, all 12 processes of Co, Cu, Ni and W really gave oxides, but it gave the metal in 7. It was off by a mean 122 K (23% of the absolute temperature; +89 K with its sign) in 11 lowest reported temperatures of growth, most of all on the nitrides, against 79 K for guessing their median. In 11 temperatures of decomposition, many only bounds and none on Cu or Ni, it was off by 264 K (51%; +264 K), or 135 K (26%; +84 K) with graphite, against 66 K. Those figures count as 650 °C the 2 that didn't grow below that, and the 7 that didn't decompose (1 with graphite)."], "members": [{"member": "Mo₃Si(110)", "note": "No temperature can be given in rev-vdW-DF2, r²SCAN+rVV10 and RPBE. Any metal from the precursor by itself grows at this compound face's rates, though it would soon cover the face, so such growth may be false. The precursor's carbon has no sink in the model's main runs, so any that stays shuts the face, and limits the growth by assumption. A lack of deposition by the precursor alone, or a window's upper end, is therefore no sign that it's stable. In the other limit, if its carbon can also become graphite with no barrier, which may be too easy, the precursor alone still stops up to 650 °C in rev-vdW-DF2. Other residues, or fragments that don't reach bare C, can still shut the face, so that is no sign of stability either.", "optB88-vdW": 873.0}, {"member": "Mo₅Si₃(110)", "note": "No temperature can be given in RPBE. Any metal from the precursor by itself grows at this compound face's rates, though it would soon cover the face, so such growth may be false. The precursor's carbon has no sink in the model's main runs, so any that stays shuts the face, and limits the growth by assumption. A lack of deposition by the precursor alone, or a window's upper end, is therefore no sign that it's stable. In the other limit, if its carbon can also become graphite with no barrier, which may be too easy, the precursor alone first goes on depositing at 450 °C in rev-vdW-DF2. Only bare C atoms and chains become graphite, so any other fragments can jam the face, and delay that by over 100 K.", "rev-vdW-DF2": 723.0, "r²SCAN+rVV10": 648.0}, {"member": "hexagonal MoSi₂(10-11)", "note": "No temperature can be given in rev-vdW-DF2, r²SCAN+rVV10, optB88-vdW and RPBE. The precursor's carbon has no sink in the model's main runs, so any that stays shuts the face, and limits the growth by assumption. A lack of deposition by the precursor alone, or a window's upper end, is therefore no sign that it's stable. In the other limit, if its carbon can also become graphite with no barrier, which may be too easy, the precursor alone still stops up to 650 °C in rev-vdW-DF2. Other residues, or fragments that don't reach bare C, can still shut the face, so that is no sign of stability either."}, {"member": "tetragonal MoSi₂(110)", "note": "No temperature can be given in RPBE. Any metal from the precursor by itself grows at this compound face's rates, though it would soon cover the face, so such growth may be false. The precursor's carbon has no sink in the model's main runs, so any that stays shuts the face, and limits the growth by assumption. A lack of deposition by the precursor alone, or a window's upper end, is therefore no sign that it's stable. In the other limit, if its carbon can also become graphite with no barrier, which may be too easy, the precursor alone first goes on depositing at 225 °C in rev-vdW-DF2. Only bare C atoms and chains become graphite, so any other fragments can jam the face, and delay that by over 100 K.", "rev-vdW-DF2": 498.0, "r²SCAN+rVV10": 523.0, "optB88-vdW": 498.0}, {"member": "tetragonal MoSi₂(112)", "note": "No temperature can be given in rev-vdW-DF2, r²SCAN+rVV10, optB88-vdW and RPBE. The precursor's carbon has no sink in the model's main runs, so any that stays shuts the face, and limits the growth by assumption. A lack of deposition by the precursor alone, or a window's upper end, is therefore no sign that it's stable. In the other limit, if its carbon can also become graphite with no barrier, which may be too easy, the precursor alone still stops up to 650 °C in rev-vdW-DF2. Other residues, or fragments that don't reach bare C, can still shut the face, so that is no sign of stability either."}]}, {"quantity": "the lowest temperature at which the precursor by itself goes on depositing if its carbon can also become graphite with no barrier, in K", "methods_and_checks": ["Our own mean-field simulations of thermal ALD on one face of the film, every 25 °C from 50 to 650 °C, with rate constants from plane-wave DFT: rev-vdW-DF2's structures and vibrations, and each functional's single points. Doses are 10 Pa of the precursor for 2 s and 100 Pa of each co-reactant for 10 s. optB88-vdW is close kin to rev-vdW-DF2, and RPBE has no dispersion, which can give a molecule a false barrier to landing. The model has only the film's own surface and buries free carbon only where a quantity says so, so it can miss the decomposition that ends a real window. It assumes that by-products never return, so that an uphill cycle can run, that a dose of Si or B limits itself, and that just one layer of a compound film can react in a cycle, and mixes freely. It also assumes that H and a co-reactant's own species don't crowd the precursor's, though in DFT's layers they do. Many windows rest on that, so a note gives rev-vdW-DF2's value with shared crowding where it differs. Each cycle has its own list of steps, whose choice can change a carbon-bearing precursor's growth hundreds of times, and decide whether there is any. A full layer can jam, since a step's products need their whole size in it, which can give a false lack of growth. Growth can be very sensitive to those sizes: making one residue 7% smaller cut one cycle's a hundredfold, and giving fragments that differ only in H their own sizes, in place of one, moved some onsets by over 200 K, in several functionals alike. Growth counts as the film's where it's near its composition, the precursor doesn't go on depositing with its residues, and no one foreign solid stays favoured, with over one atom a nm² of its foreign elements on the face, through all the doses (in unlimited growth, the precursor's) of the last cycle, or of most of the last ones where they swing. One usually is after some dose, so a real film may be impure. Growth doesn't count as self-limited where a longer dose of the precursor, or of a co-reactant with Al or Zn, was found to raise the deposit steeply, to several layers. All four functionals put every checked deposition from a halide, a carbonyl or RuO4 too far uphill, by about half of its enthalpy's mean size, so a lack of growth, or etching, may be false even where they agree. This model missed our pass mark against published processes (70% of each outcome right, and temperatures within 50 K, better than guessing their median and 75% in order). So did an earlier version, whose cases guided its changes. It ran at its own doses, on flat faces, and is fitted to no case, but wasn't built blind to any. Growth counted, self-limited or not, at any temperature that the paper tried, unless one foreign solid stayed favoured. The figures are rev-vdW-DF2's. Its new cases are too few for a pass. Of 6 processes that grew the metal, it grew it in 3, but all of those are just old cases with one more dose. In 6 that grew an oxide or a nitride, it grew no metal, but nothing else either. For 7 precursors, its temperatures of decomposition were a mean 219 K from the published ones (42% of the absolute temperature; +162 K with its sign), or 120 K (23%; +40 K) if their carbon can become graphite, against 85 K for guessing their median. Many of the published ones are only upper bounds, and one is disputed. On the old cases, which are no test of the changes, it grew the metal in 19 of the 24 that did (RPBE in 4, and rev-vdW-DF2 in 2 if every adsorbate crowds every other), and wrongly in 3 of the 11 that didn't. It was off by 78 K (16%; +58 K) in 18 lowest reported temperatures of growth, against 47 K for guessing, and by 267 K (50%; +255 K) in 8 of decomposition, or 126 K (24%; +37 K) with graphite, against 86 K. Temperatures outside 50 to 650 °C count as those ends, and without graphite 9 of the 15 precursors didn't decompose below 650 °C. Most of the processes that grew the metal burn the ligands of Ru, Rh or Ir, and none confirms the model's growth from a chloride, or of a silicide or an aluminide. The model also missed our pass mark on published processes for Co, Cu, Ni, Pt, W and four nitrides, with no silicide or aluminide among them. They were listed beforehand, but the model was then changed after runs on closely related cycles, and a few weren't calculated. In rev-vdW-DF2 it grew the metal in 13 of 15 that did (7 if every adsorbate crowds every other, and 4 in RPBE), though two of those were only a Cu precursor's own decomposition. The count stayed at 13 until more of nitrogen's steps were added, which made it 14, but that came after these results had been seen, so the gain is no test. It grew the metal in just 2 of 12 more that had been set aside as poorer tests. It grew a conducting nitride in 2 of 10 that did, and only from 450 °C. Of 28 that gave an oxide, another nitride or nothing, it wrongly grew the conductor in 11 (4 with that crowding), and nothing in 14. With O₂ or O₃ as the only co-reactant, all 12 processes of Co, Cu, Ni and W really gave oxides, but it gave the metal in 7. It was off by a mean 122 K (23% of the absolute temperature; +89 K with its sign) in 11 lowest reported temperatures of growth, most of all on the nitrides, against 79 K for guessing their median. In 11 temperatures of decomposition, many only bounds and none on Cu or Ni, it was off by 264 K (51%; +264 K), or 135 K (26%; +84 K) with graphite, against 66 K. Those figures count as 650 °C the 2 that didn't grow below that, and the 7 that didn't decompose (1 with graphite)."], "members": [{"member": "Mo₃Si(110)", "note": "No temperature can be given in rev-vdW-DF2, r²SCAN+rVV10 and RPBE. Any metal from the precursor by itself grows at this compound face's rates, though it would soon cover the face, so such growth may be false. The precursor's carbon has no sink in the model's main runs, so any that stays shuts the face, and limits the growth by assumption. A lack of deposition by the precursor alone, or a window's upper end, is therefore no sign that it's stable. In the other limit, if its carbon can also become graphite with no barrier, which may be too easy, the precursor alone still stops up to 650 °C in rev-vdW-DF2. Other residues, or fragments that don't reach bare C, can still shut the face, so that is no sign of stability either.", "optB88-vdW": 873.0}, {"member": "Mo₅Si₃(110)", "note": "No temperature can be given in RPBE. Any metal from the precursor by itself grows at this compound face's rates, though it would soon cover the face, so such growth may be false. The precursor's carbon has no sink in the model's main runs, so any that stays shuts the face, and limits the growth by assumption. A lack of deposition by the precursor alone, or a window's upper end, is therefore no sign that it's stable. In the other limit, if its carbon can also become graphite with no barrier, which may be too easy, the precursor alone first goes on depositing at 450 °C in rev-vdW-DF2. Only bare C atoms and chains become graphite, so any other fragments can jam the face, and delay that by over 100 K.", "rev-vdW-DF2": 723.0, "r²SCAN+rVV10": 648.0}, {"member": "hexagonal MoSi₂(10-11)", "note": "No temperature can be given in rev-vdW-DF2, r²SCAN+rVV10, optB88-vdW and RPBE. The precursor's carbon has no sink in the model's main runs, so any that stays shuts the face, and limits the growth by assumption. A lack of deposition by the precursor alone, or a window's upper end, is therefore no sign that it's stable. In the other limit, if its carbon can also become graphite with no barrier, which may be too easy, the precursor alone still stops up to 650 °C in rev-vdW-DF2. Other residues, or fragments that don't reach bare C, can still shut the face, so that is no sign of stability either."}, {"member": "tetragonal MoSi₂(110)", "note": "No temperature can be given in RPBE. Any metal from the precursor by itself grows at this compound face's rates, though it would soon cover the face, so such growth may be false. The precursor's carbon has no sink in the model's main runs, so any that stays shuts the face, and limits the growth by assumption. A lack of deposition by the precursor alone, or a window's upper end, is therefore no sign that it's stable. In the other limit, if its carbon can also become graphite with no barrier, which may be too easy, the precursor alone first goes on depositing at 225 °C in rev-vdW-DF2. Only bare C atoms and chains become graphite, so any other fragments can jam the face, and delay that by over 100 K.", "rev-vdW-DF2": 498.0, "r²SCAN+rVV10": 523.0, "optB88-vdW": 498.0}, {"member": "tetragonal MoSi₂(112)", "note": "No temperature can be given in rev-vdW-DF2, r²SCAN+rVV10, optB88-vdW and RPBE. The precursor's carbon has no sink in the model's main runs, so any that stays shuts the face, and limits the growth by assumption. A lack of deposition by the precursor alone, or a window's upper end, is therefore no sign that it's stable. In the other limit, if its carbon can also become graphite with no barrier, which may be too easy, the precursor alone still stops up to 650 °C in rev-vdW-DF2. Other residues, or fragments that don't reach bare C, can still shut the face, so that is no sign of stability either."}]}, {"quantity": "the width of the film's window of self-limited growth up to 400 °C, in K (25 for each temperature in it)", "methods_and_checks": ["Our own mean-field simulations of thermal ALD on one face of the film, every 25 °C from 50 to 650 °C, with rate constants from plane-wave DFT: rev-vdW-DF2's structures and vibrations, and each functional's single points. Doses are 10 Pa of the precursor for 2 s and 100 Pa of each co-reactant for 10 s. optB88-vdW is close kin to rev-vdW-DF2, and RPBE has no dispersion, which can give a molecule a false barrier to landing. The model has only the film's own surface and buries free carbon only where a quantity says so, so it can miss the decomposition that ends a real window. It assumes that by-products never return, so that an uphill cycle can run, that a dose of Si or B limits itself, and that just one layer of a compound film can react in a cycle, and mixes freely. It also assumes that H and a co-reactant's own species don't crowd the precursor's, though in DFT's layers they do. Many windows rest on that, so a note gives rev-vdW-DF2's value with shared crowding where it differs. Each cycle has its own list of steps, whose choice can change a carbon-bearing precursor's growth hundreds of times, and decide whether there is any. A full layer can jam, since a step's products need their whole size in it, which can give a false lack of growth. Growth can be very sensitive to those sizes: making one residue 7% smaller cut one cycle's a hundredfold, and giving fragments that differ only in H their own sizes, in place of one, moved some onsets by over 200 K, in several functionals alike. Growth counts as the film's where it's near its composition, the precursor doesn't go on depositing with its residues, and no one foreign solid stays favoured, with over one atom a nm² of its foreign elements on the face, through all the doses (in unlimited growth, the precursor's) of the last cycle, or of most of the last ones where they swing. One usually is after some dose, so a real film may be impure. Growth doesn't count as self-limited where a longer dose of the precursor, or of a co-reactant with Al or Zn, was found to raise the deposit steeply, to several layers. All four functionals put every checked deposition from a halide, a carbonyl or RuO4 too far uphill, by about half of its enthalpy's mean size, so a lack of growth, or etching, may be false even where they agree. This model missed our pass mark against published processes (70% of each outcome right, and temperatures within 50 K, better than guessing their median and 75% in order). So did an earlier version, whose cases guided its changes. It ran at its own doses, on flat faces, and is fitted to no case, but wasn't built blind to any. Growth counted, self-limited or not, at any temperature that the paper tried, unless one foreign solid stayed favoured. The figures are rev-vdW-DF2's. Its new cases are too few for a pass. Of 6 processes that grew the metal, it grew it in 3, but all of those are just old cases with one more dose. In 6 that grew an oxide or a nitride, it grew no metal, but nothing else either. For 7 precursors, its temperatures of decomposition were a mean 219 K from the published ones (42% of the absolute temperature; +162 K with its sign), or 120 K (23%; +40 K) if their carbon can become graphite, against 85 K for guessing their median. Many of the published ones are only upper bounds, and one is disputed. On the old cases, which are no test of the changes, it grew the metal in 19 of the 24 that did (RPBE in 4, and rev-vdW-DF2 in 2 if every adsorbate crowds every other), and wrongly in 3 of the 11 that didn't. It was off by 78 K (16%; +58 K) in 18 lowest reported temperatures of growth, against 47 K for guessing, and by 267 K (50%; +255 K) in 8 of decomposition, or 126 K (24%; +37 K) with graphite, against 86 K. Temperatures outside 50 to 650 °C count as those ends, and without graphite 9 of the 15 precursors didn't decompose below 650 °C. Most of the processes that grew the metal burn the ligands of Ru, Rh or Ir, and none confirms the model's growth from a chloride, or of a silicide or an aluminide. The model also missed our pass mark on published processes for Co, Cu, Ni, Pt, W and four nitrides, with no silicide or aluminide among them. They were listed beforehand, but the model was then changed after runs on closely related cycles, and a few weren't calculated. In rev-vdW-DF2 it grew the metal in 13 of 15 that did (7 if every adsorbate crowds every other, and 4 in RPBE), though two of those were only a Cu precursor's own decomposition. The count stayed at 13 until more of nitrogen's steps were added, which made it 14, but that came after these results had been seen, so the gain is no test. It grew the metal in just 2 of 12 more that had been set aside as poorer tests. It grew a conducting nitride in 2 of 10 that did, and only from 450 °C. Of 28 that gave an oxide, another nitride or nothing, it wrongly grew the conductor in 11 (4 with that crowding), and nothing in 14. With O₂ or O₃ as the only co-reactant, all 12 processes of Co, Cu, Ni and W really gave oxides, but it gave the metal in 7. It was off by a mean 122 K (23% of the absolute temperature; +89 K with its sign) in 11 lowest reported temperatures of growth, most of all on the nitrides, against 79 K for guessing their median. In 11 temperatures of decomposition, many only bounds and none on Cu or Ni, it was off by 264 K (51%; +264 K), or 135 K (26%; +84 K) with graphite, against 66 K. Those figures count as 650 °C the 2 that didn't grow below that, and the 7 that didn't decompose (1 with graphite)."], "members": [{"member": "Mo₃Si(110)", "note": "Any metal from the precursor by itself grows at this compound face's rates, though it would soon cover the face, so such growth may be false. The precursor's carbon has no sink in the model's main runs, so any that stays shuts the face, and limits the growth by assumption. A lack of deposition by the precursor alone, or a window's upper end, is therefore no sign that it's stable. In the other limit, if its carbon can also become graphite with no barrier, which may be too easy, the precursor alone still stops up to 650 °C in rev-vdW-DF2. Other residues, or fragments that don't reach bare C, can still shut the face, so that is no sign of stability either. ", "rev-vdW-DF2": 0.0, "r²SCAN+rVV10": 0.0, "optB88-vdW": 0.0, "RPBE": 0.0}, {"member": "Mo₅Si₃(110)", "note": "Any metal from the precursor by itself grows at this compound face's rates, though it would soon cover the face, so such growth may be false. The precursor's carbon has no sink in the model's main runs, so any that stays shuts the face, and limits the growth by assumption. A lack of deposition by the precursor alone, or a window's upper end, is therefore no sign that it's stable. In the other limit, if its carbon can also become graphite with no barrier, which may be too easy, the precursor alone first goes on depositing at 450 °C in rev-vdW-DF2. Only bare C atoms and chains become graphite, so any other fragments can jam the face, and delay that by over 100 K.", "rev-vdW-DF2": 0.0, "r²SCAN+rVV10": 0.0, "optB88-vdW": 0.0, "RPBE": 0.0}, {"member": "hexagonal MoSi₂(10-11)", "note": "The precursor's carbon has no sink in the model's main runs, so any that stays shuts the face, and limits the growth by assumption. A lack of deposition by the precursor alone, or a window's upper end, is therefore no sign that it's stable. In the other limit, if its carbon can also become graphite with no barrier, which may be too easy, the precursor alone still stops up to 650 °C in rev-vdW-DF2. Other residues, or fragments that don't reach bare C, can still shut the face, so that is no sign of stability either.", "rev-vdW-DF2": 0.0, "r²SCAN+rVV10": 0.0, "optB88-vdW": 0.0, "RPBE": 0.0}, {"member": "tetragonal MoSi₂(110)", "note": "Any metal from the precursor by itself grows at this compound face's rates, though it would soon cover the face, so such growth may be false. The precursor's carbon has no sink in the model's main runs, so any that stays shuts the face, and limits the growth by assumption. A lack of deposition by the precursor alone, or a window's upper end, is therefore no sign that it's stable. In the other limit, if its carbon can also become graphite with no barrier, which may be too easy, the precursor alone first goes on depositing at 225 °C in rev-vdW-DF2. Only bare C atoms and chains become graphite, so any other fragments can jam the face, and delay that by over 100 K. Up to 400 °C the film is etched as MoCl4 in only some functionals (400 °C in RPBE), so that may be their error. In rev-vdW-DF2 at 375 to 400 °C a dose converts or removes nearly all of the main solid in the one layer within reach, so with a deeper reach it might go on.", "rev-vdW-DF2": 0.0, "r²SCAN+rVV10": 0.0, "optB88-vdW": 0.0, "RPBE": 0.0}, {"member": "tetragonal MoSi₂(112)", "note": "The precursor's carbon has no sink in the model's main runs, so any that stays shuts the face, and limits the growth by assumption. A lack of deposition by the precursor alone, or a window's upper end, is therefore no sign that it's stable. In the other limit, if its carbon can also become graphite with no barrier, which may be too easy, the precursor alone still stops up to 650 °C in rev-vdW-DF2. Other residues, or fragments that don't reach bare C, can still shut the face, so that is no sign of stability either. ", "rev-vdW-DF2": 0.0, "r²SCAN+rVV10": 0.0, "optB88-vdW": 0.0, "RPBE": 0.0}], "agreement": {"margin": 25.0, "all methods but RPBE": {"on_each_member's_sign": {"agree": 0, "disagree": 0, "too_close_to_tell": 5}, "on_each_pair's_order": {"agree": 0, "disagree": 0, "too_close_to_tell": 10}}, "all methods": {"on_each_member's_sign": {"agree": 0, "disagree": 0, "too_close_to_tell": 5}, "on_each_pair's_order": {"agree": 0, "disagree": 0, "too_close_to_tell": 10}}, "r²SCAN+rVV10 against rev-vdW-DF2": {"on_each_member's_sign": {"agree": 0, "disagree": 0, "too_close_to_tell": 5}, "on_each_pair's_order": {"agree": 0, "disagree": 0, "too_close_to_tell": 10}, "mean_difference": 0.0, "mean_absolute_difference_as_percent_of_the_mean_size": null, "mean_absolute_difference_in_changes_between_members_as_percent_of_their_mean_size": null}, "optB88-vdW against rev-vdW-DF2": {"on_each_member's_sign": {"agree": 0, "disagree": 0, "too_close_to_tell": 5}, "on_each_pair's_order": {"agree": 0, "disagree": 0, "too_close_to_tell": 10}, "mean_difference": 0.0, "mean_absolute_difference_as_percent_of_the_mean_size": null, "mean_absolute_difference_in_changes_between_members_as_percent_of_their_mean_size": null}, "RPBE against rev-vdW-DF2": {"on_each_member's_sign": {"agree": 0, "disagree": 0, "too_close_to_tell": 5}, "on_each_pair's_order": {"agree": 0, "disagree": 0, "too_close_to_tell": 10}, "mean_difference": 0.0, "mean_absolute_difference_as_percent_of_the_mean_size": null, "mean_absolute_difference_in_changes_between_members_as_percent_of_their_mean_size": null}}}]}